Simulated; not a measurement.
{"formula": "BaEuSiS4", "space_group": "P2_1/m", "property": "lattice thermal conductivity", "of": {"temperature_K": 300}, "method": {"name": "harmonic phonons by finite displacements in r²SCAN+rVV10", "program": "Our DFT code for the forces and phonopy 4.13 for the interpolation, with our own scripts for the force constants and sums", "known_error": "In our tests of r²SCAN, 11 of 136 crystals with a measured structure had an imaginary mode, and in 7 crystals whose lowest mode was at 20i to 73i cm⁻¹, VASP's lay within 9 cm⁻¹ of it."}, "notes": ["Wavevectors q are in the reciprocal axes of the conventional cell.", "The remaining notes are on the crystal's structure and ground state.", "r²SCAN can make the volume of a compound of divalent Eu 5% too small.", "r²SCAN puts europium's filled 4f states too high, so the real gap may be much wider than r²SCAN's.", "r²SCAN+rVV10 can choose the wrong magnetic order, or give one to a crystal that really has none."], "caution": "The crystal's structure or ground state is in some doubt; see the notes after the results.", "structure": {"cell": {"a": 6.496, "b": 6.644, "c": 8.543, "beta": 108.7}, "sites": [["Ba", "2e", 0.2152, 0.25, 0.424], ["Eu", "2e", 0.2819, 0.25, 0.9534], ["Si", "2e", 0.7097, 0.25, 0.8034], ["S", "2e", 0.8861, 0.25, 0.0584], ["S", "2e", 0.9075, 0.25, 0.6472], ["S", "4f", 0.502, 0.4988, 0.2503]], "relaxed_in": "r²SCAN+rVV10", "starting_structure": "a guess, made by putting other elements into another crystal's structure, and relaxing or resizing it with learned potentials"}, "values": {"conductivity_W_per_m_K": null}, "ground_state": {"method": "r²SCAN+rVV10", "program": "our DFT code", "energy_above_hull_meV_per_atom": 0, "magnetic_order": "ferromagnetic", "kind_of_order_is_decided_in_this_method": false}, "notes_on_the_results": {"notes": ["No conductivity was calculated, since the Boltzmann equation needs every phonon to be real.", "There are imaginary modes at 4 of the 8 wavevectors that were calculated. The lowest calculated mode is 24i cm⁻¹ at q = (1/2, 0, 0). It has 59% of its kinetic energy on S and 31% on Eu, and moves the atoms mostly along b. S moves furthest. So the crystal would probably distort at 0 K, unless zero-point motion prevents it. Heat can make such a structure stable, which harmonic phonons can't show.", "The remaining notes are on the crystal's structure and ground state.", "The magnetic order is undecided, since the lowest states are too close to rank with confidence.", "The gap depends on the order: in r²SCAN+rVV10 and on the same k-points, another state, with opposed spins and no net moment, has a gap that is 0.08 eV wider."]}, "run_times": {"this_property": ["Our DFT code, r²SCAN+rVV10 single point, 110 runs (spin-polarised): from 45 s (14 atoms, 192 k-points) to 5.8 min (28 atoms, 96 k-points) on 16 vCPUs, summing to 4.9 h.", "Our DFT code, PBEsol+U single point (14 atoms, 24 k-points, spin-polarised): 21 s on 4 vCPUs (Intel Xeon).", "Our DFT code, PBEsol+U single point (14 atoms, 120 k-points, spin-polarised): 25 s on 16 vCPUs (Intel Xeon).", "Our DFT code, PBEsol+U relaxation (14 atoms, 24 k-points, spin-polarised, 6 steps): 13 s on 16 vCPUs (Intel Xeon).", "Our DFT code, PBEsol+U single point with band energies, 2 runs (14 atoms, 120 k-points, spin-polarised): 26 s (bands at 17 k-points) and 41 s (bands at 76 k-points) on 16 vCPUs (Intel Xeon).", "Our DFT code, PBEsol+U DFPT permittivity and Born charges with their ground state (14 atoms, 48 k-points, further k-points of its own for the field's response, spin-polarised): 55 s on 16 vCPUs (Intel Xeon).", "phonopy, phonon spectrum and thermal properties from given force constants (14 atoms): 7 s on 4 vCPUs (Intel Xeon).", "phonopy, phonon density of states from given force constants (14 atoms): 3 s on 4 vCPUs (Intel Xeon).", "Together these used 80 vCPU-hours."]}}